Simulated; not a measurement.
{"series": "Guests on sites of Ru at the antiphase boundary on (1 1 0), with a shift of 1/2[1 -1 1] in B2 RuAl", "what_changes": "the guest", "about": "These values are gathered from the members' own records, and the series may have further members that aren't given here. A pair of members is compared in the methods that have both. The methods disagree on it if two put it in opposite orders, each by more than any stated margin, and it's otherwise too close to tell if one is within that margin. Signs are counted likewise. A percentage is null where the mean size is within the margin. Agreement between methods doesn't show that they're right.", "quantities": [{"quantity": "the segregation energy on the site nearest the fault's middle, in eV", "methods_and_checks": ["Each energy is against a site far from the fault, and is negative where the fault binds the guest. r²SCAN relaxed a member in our DFT code, with plane waves and PAW, and any other functional is a single point on that structure, scaled to its own volume but for HSE06 and TASK. These segregation energies haven't been checked against measurements."], "members": [{"member": "a vacancy of Ru", "r2SCAN": 0.485, "PBEsol": 0.471, "RPBE": 0.449}, {"member": "Mg on a site of Ru", "r2SCAN": 0.233, "PBEsol": 0.176, "RPBE": 0.179}, {"member": "Al on a site of Ru", "note": "The two farthest sites differ by 0.032 eV, or 9% of the largest energy near the fault, so the reference is that uncertain.", "PBEsol": 0.008, "RPBE": 0.015}, {"member": "Si on a site of Ru", "note": "The two farthest sites differ by 0.038 eV, or 9% of the largest energy near the fault, so the reference is that uncertain.", "r2SCAN": -0.143, "PBEsol": -0.206, "RPBE": -0.198}, {"member": "Sc on a site of Ru", "r2SCAN": 0.104, "PBEsol": 0.055, "RPBE": 0.058}, {"member": "Ti on a site of Ru", "r2SCAN": 0.017, "PBEsol": -0.08, "RPBE": -0.047, "r2SCAN in VASP": 0.009}, {"member": "V on a site of Ru", "note": "The guest's moment differs by over 1 μB between sites, so their energies are of unlike magnetic states. In PBEsol the largest moments at the main sites are 0, 0 and 0 μB, unlike r²SCAN's, so its energies are of another magnetic state.", "r2SCAN": -0.173, "PBEsol": -0.232, "RPBE": -0.175}, {"member": "Cr on a site of Ru", "r2SCAN": 0.085, "PBEsol": -0.083, "RPBE": -0.012}, {"member": "Mn on a site of Ru", "r2SCAN": 0.284, "PBEsol": 0.151, "RPBE": 0.201}, {"member": "Fe on a site of Ru", "note": "In PBEsol the largest moments at the main sites are 2.27, 1.76, 2.16 and 2.29 μB, unlike r²SCAN's, so its energies are of another magnetic state.", "r2SCAN": 0.291, "PBEsol": 0.021, "RPBE": 0.119}, {"member": "Co on a site of Ru", "note": "The guest's moment differs by over 1 μB between sites, so their energies are of unlike magnetic states. In PBEsol the largest moments at the main sites are 0, 0, 0 and 0 μB, unlike r²SCAN's, so its energies are of another magnetic state. In RPBE the largest moments at the main sites are 0, 0.27, 0 and 0 μB, unlike r²SCAN's, so its energies are of another magnetic state.", "r2SCAN": 0.157, "PBEsol": 0.25, "RPBE": 0.234}, {"member": "Ni on a site of Ru", "r2SCAN": 0.498, "PBEsol": 0.437, "RPBE": 0.419}, {"member": "Cu on a site of Ru", "r2SCAN": 0.496, "PBEsol": 0.425, "RPBE": 0.415}, {"member": "Ga on a site of Ru", "note": "The two farthest sites differ by 0.034 eV, or 8% of the largest energy near the fault, so the reference is that uncertain.", "r2SCAN": 0.153, "PBEsol": 0.069, "RPBE": 0.076}, {"member": "Ge on a site of Ru", "note": "The two farthest sites differ by 0.039 eV, or 8% of the largest energy near the fault, so the reference is that uncertain.", "r2SCAN": 0.004, "PBEsol": -0.076, "RPBE": -0.066}, {"member": "Zr on a site of Ru", "r2SCAN": 0.122, "PBEsol": 0.023, "RPBE": 0.03}, {"member": "Nb on a site of Ru", "note": "The two farthest sites differ by 0.027 eV, or 8% of the largest energy near the fault, so the reference is that uncertain.", "PBEsol": -0.188, "RPBE": -0.162}, {"member": "Mo on a site of Ru", "note": "The two farthest sites differ by 0.031 eV, or 10% of the largest energy near the fault, so the reference is that uncertain.", "r2SCAN": -0.303, "PBEsol": -0.414, "RPBE": -0.357}, {"member": "Pd on a site of Ru", "r2SCAN": 0.641, "PBEsol": 0.576, "RPBE": 0.545}, {"member": "Hf on a site of Ru", "r2SCAN": 0.12, "PBEsol": 0.034, "RPBE": 0.042, "r2SCAN in VASP": 0.101}, {"member": "Ta on a site of Ru", "note": "The two farthest sites differ by 0.027 eV, or 7% of the largest energy near the fault, so the reference is that uncertain.", "r2SCAN": -0.025, "PBEsol": -0.14, "RPBE": -0.112}, {"member": "W on a site of Ru", "note": "The two farthest sites differ by 0.034 eV, or 11% of the largest energy near the fault, so the reference is that uncertain.", "r2SCAN": -0.257, "PBEsol": -0.372, "RPBE": -0.321}, {"member": "Pt on a site of Ru", "r2SCAN": 0.603, "PBEsol": 0.532, "RPBE": 0.5}]}, {"quantity": "the segregation energy on the next site, 3.2 Å from the fault's middle, in eV", "methods_and_checks": ["Each energy is against a site far from the fault, and is negative where the fault binds the guest. r²SCAN relaxed a member in our DFT code, with plane waves and PAW, and any other functional is a single point on that structure, scaled to its own volume but for HSE06 and TASK. These segregation energies haven't been checked against measurements."], "members": [{"member": "a vacancy of Ru", "r2SCAN": 0.002, "PBEsol": -0.045, "RPBE": -0.021}, {"member": "Mg on a site of Ru", "r2SCAN": 0.241, "PBEsol": 0.195, "RPBE": 0.208}, {"member": "Al on a site of Ru", "note": "The two farthest sites differ by 0.032 eV, or 9% of the largest energy near the fault, so the reference is that uncertain.", "r2SCAN": 0.347, "PBEsol": 0.295, "RPBE": 0.302}, {"member": "Si on a site of Ru", "note": "The two farthest sites differ by 0.038 eV, or 9% of the largest energy near the fault, so the reference is that uncertain.", "r2SCAN": 0.418, "PBEsol": 0.332, "RPBE": 0.327}, {"member": "Sc on a site of Ru", "r2SCAN": 0.172, "PBEsol": 0.145, "RPBE": 0.158}, {"member": "Ti on a site of Ru", "r2SCAN": 0.239, "PBEsol": 0.191, "RPBE": 0.202, "r2SCAN in VASP": 0.24}, {"member": "V on a site of Ru", "note": "The guest's moment differs by over 1 μB between sites, so their energies are of unlike magnetic states. In PBEsol the largest moments at the main sites are 0, 0 and 0 μB, unlike r²SCAN's, so its energies are of another magnetic state.", "r2SCAN": 0.188, "PBEsol": 0.144, "RPBE": 0.152}, {"member": "Cr on a site of Ru", "r2SCAN": 0.088, "PBEsol": 0.097, "RPBE": 0.094}, {"member": "Mn on a site of Ru", "r2SCAN": 0.193, "PBEsol": 0.153, "RPBE": 0.164}, {"member": "Fe on a site of Ru", "note": "In PBEsol the largest moments at the main sites are 2.27, 1.76, 2.16 and 2.29 μB, unlike r²SCAN's, so its energies are of another magnetic state.", "r2SCAN": 0.288, "PBEsol": 0.209, "RPBE": 0.229}, {"member": "Co on a site of Ru", "note": "The guest's moment differs by over 1 μB between sites, so their energies are of unlike magnetic states. In PBEsol the largest moments at the main sites are 0, 0, 0 and 0 μB, unlike r²SCAN's, so its energies are of another magnetic state. In RPBE the largest moments at the main sites are 0, 0.27, 0 and 0 μB, unlike r²SCAN's, so its energies are of another magnetic state.", "r2SCAN": 0.038, "PBEsol": 0.044, "RPBE": 0.046}, {"member": "Ni on a site of Ru", "r2SCAN": 0.134, "PBEsol": 0.109, "RPBE": 0.112}, {"member": "Cu on a site of Ru", "r2SCAN": 0.227, "PBEsol": 0.184, "RPBE": 0.187}, {"member": "Ga on a site of Ru", "note": "The two farthest sites differ by 0.034 eV, or 8% of the largest energy near the fault, so the reference is that uncertain.", "r2SCAN": 0.407, "PBEsol": 0.339, "RPBE": 0.341}, {"member": "Ge on a site of Ru", "note": "The two farthest sites differ by 0.039 eV, or 8% of the largest energy near the fault, so the reference is that uncertain.", "r2SCAN": 0.48, "PBEsol": 0.387, "RPBE": 0.386}, {"member": "Zr on a site of Ru", "r2SCAN": 0.305, "PBEsol": 0.262, "RPBE": 0.267}, {"member": "Nb on a site of Ru", "note": "The two farthest sites differ by 0.027 eV, or 8% of the largest energy near the fault, so the reference is that uncertain.", "r2SCAN": 0.331, "PBEsol": 0.274, "RPBE": 0.269}, {"member": "Mo on a site of Ru", "note": "The two farthest sites differ by 0.031 eV, or 10% of the largest energy near the fault, so the reference is that uncertain.", "r2SCAN": 0.251, "PBEsol": 0.213, "RPBE": 0.205}, {"member": "Pd on a site of Ru", "r2SCAN": 0.145, "PBEsol": 0.121, "RPBE": 0.12}, {"member": "Hf on a site of Ru", "r2SCAN": 0.312, "PBEsol": 0.272, "RPBE": 0.276, "r2SCAN in VASP": 0.307}, {"member": "Ta on a site of Ru", "note": "The two farthest sites differ by 0.027 eV, or 7% of the largest energy near the fault, so the reference is that uncertain.", "r2SCAN": 0.369, "PBEsol": 0.312, "RPBE": 0.311}, {"member": "W on a site of Ru", "note": "The two farthest sites differ by 0.034 eV, or 11% of the largest energy near the fault, so the reference is that uncertain.", "r2SCAN": 0.305, "PBEsol": 0.264, "RPBE": 0.254}, {"member": "Pt on a site of Ru", "r2SCAN": 0.164, "PBEsol": 0.143, "RPBE": 0.139}], "agreement": {"margin": 0.01, "all methods": {"on_each_member's_sign": {"agree": 22, "disagree": 0, "too_close_to_tell": 1}, "on_each_pair's_order": {"agree": 233, "disagree": 1, "too_close_to_tell": 19}}, "PBEsol against r2SCAN": {"on_each_member's_sign": {"agree": 22, "disagree": 0, "too_close_to_tell": 1}, "on_each_pair's_order": {"agree": 237, "disagree": 0, "too_close_to_tell": 16}, "mean_difference": -0.0437, "mean_absolute_difference_as_percent_of_the_mean_size": 18.3, "mean_absolute_difference_in_changes_between_members_as_percent_of_their_mean_size": 19.3}, "RPBE against r2SCAN": {"on_each_member's_sign": {"agree": 22, "disagree": 0, "too_close_to_tell": 1}, "on_each_pair's_order": {"agree": 238, "disagree": 1, "too_close_to_tell": 14}, "mean_difference": -0.0398, "mean_absolute_difference_as_percent_of_the_mean_size": 16.7, "mean_absolute_difference_in_changes_between_members_as_percent_of_their_mean_size": 20.0}, "r2SCAN in VASP against r2SCAN": {"on_each_member's_sign": {"agree": 2, "disagree": 0}, "on_each_pair's_order": {"agree": 1, "disagree": 0}, "mean_difference": -0.002, "mean_absolute_difference_as_percent_of_the_mean_size": 1.1, "mean_absolute_difference_in_changes_between_members_as_percent_of_their_mean_size": 8.2}}}]}